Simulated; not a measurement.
{"formula": "FrLaS2", "space_group": "P6_3/mmc", "property": "effective masses", "method": {"name": "r²SCAN+rVV10 without spin–orbit coupling or phonons, as the bare bands' conductivity masses, averaged over each edge's carriers at 300 K", "program": "The DFT code and BoltzTraP2 26.3.1", "known_error": "In our tests against HSE06 with spin–orbit coupling, r²SCAN's mean masses were 8% off for the electrons of 12 semiconductors and 13% off for the holes of nine, which were mostly too light."}, "notes": ["A carrier's mass is the harmonic mean over directions.", "The distance to the next band is the least at one k-point, among the states within 0.1 eV of the edge.", "Spin–orbit coupling on its heavy atoms can change the masses markedly.", "The remaining notes are on the crystal's structure and ground state.", "Nearly all the compounds of Fr from which the hull is built are copies of like elements' compounds, so a missing competing phase is likelier than usual.", "The gap in r²SCAN+rVV10 is typically 20 to 30% too narrow, by our tests."], "values": {"electron_mass_mₑ": 0.6, "electron_density_of_states_mass_mₑ": 1.4, "effective_density_of_conduction_states_at_300_K_per_cm3": 3.9e+19, "conduction_bottom_at": "M", "distance_to_the_next_conduction_band_eV": 0.27, "hole_mass_mₑ": 2.8, "hole_masses_by_direction_mₑ": {"in the ab plane": 3.3, "along c": 2.2}, "hole_density_of_states_mass_mₑ": 4.4, "effective_density_of_valence_states_at_300_K_per_cm3": 2.3e+20, "valence_top_at": "Γ", "distance_to_the_next_valence_band_eV": 0.0}, "structure": {"cell": {"a": 4.319, "c": 16.358}, "sites": [["Fr", "2c", "1/3", "2/3", 0.25], ["La", "2a", 0, 0, 0], ["S", "4f", "1/3", "2/3", 0.5926]], "relaxed_in": "r²SCAN+rVV10", "starting_structure": "a guess, made by putting other elements into another crystal's structure, with its cell estimated from like compounds, by learned potentials and a fit to DFT's volumes"}, "ground_state": {"method": "r²SCAN+rVV10", "program": "dft", "energy_above_hull_meV_per_atom": 0, "magnetic_order": "none"}, "run_times": {"this_property": ["r²SCAN+rVV10 single point with band energies (8 atoms, 54 k-points, bands at 28 k-points): 25 s on 4 vCPUs (Intel Xeon).", "r²SCAN+rVV10 single point with band energies, 5 runs (8 atoms, 54 k-points): from 8 s (bands at 102 k-points) to 30 s (bands at 226 k-points) on 16 vCPUs, summing to 1.8 min.", "BoltzTraP2, band interpolation and Boltzmann transport (8 atoms, 8 bands, 478 irreducible k-points): 33 s on 4 vCPUs (AMD EPYC).", "Together these used 32 vCPU-minutes."]}}